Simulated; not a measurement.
{"title": "Ga(CH₃)₃(g) → Ga(CH₃)₂* + CH₃*, at an adatom and the nearest rest atom (bare Ga and bare Ga) on GaN(0001)-2×2 with Ga adatoms", "sort": "dissociative adsorption", "series": [{"series": "dissociative adsorption, as the reaction changes (crystal: GaN; face: (0001)-2×2 with metal adatoms; cover of the other sites: none; at an adatom and the nearest rest atom (bare Ga and bare Ga))", "what_changes": "the reaction", "here": "Ga(CH₃)₃(g) → Ga(CH₃)₂* + CH₃*"}, {"series": "dissociative adsorption, as the crystal changes (reaction: Ga(CH₃)₃(g) → Ga(CH₃)₂* + CH₃*; face: (0001)-2×2 with metal adatoms; cover of the other sites: none; site: an adatom and the nearest rest atom)", "what_changes": "the crystal", "here": "GaN, at an adatom and the nearest rest atom (bare Ga and bare Ga)"}, {"series": "dissociative adsorption, as the face changes (reaction: Ga(CH₃)₃(g) → Ga(CH₃)₂* + CH₃*; crystal: GaN; cover of the other sites: none)", "what_changes": "the face", "here": "(0001)-2×2 with metal adatoms, at an adatom and the nearest rest atom (bare Ga and bare Ga)"}], "method": "The structures were to be converged with r²SCAN+rVV10 on a slab, in the DFT code, after any search for them with a learned potential.", "no_result": "It reacted in another way first. Nor did the potential find a product that holds together.", "run_times": ["relaxations with the learned potential PET-MAD and D3(BJ) (120 atoms): 30 s on 8 vCPUs (Intel Xeon).", "search for the step's paths with the learned potential PET-MAD and D3(BJ) (133 atoms): 4,484 s on 16 vCPUs (Intel Xeon).", "r²SCAN+rVV10 relaxation, with the learned potential PET-MAD choosing the steps, 3 runs (120 to 133 atoms): 144 to 627 s each on 16 vCPUs (AMD EPYC).", "r²SCAN+rVV10 single point, with a search for lower electronic states, 3 runs (120 to 133 atoms): 426 to 527 s each on 16 vCPUs (AMD EPYC).", "r²SCAN+rVV10 relaxation of a molecule in the DFT code, with the learned potential PET-MAD choosing the steps (13 atoms): 36 s on 8 vCPUs (AMD EPYC).", "r²SCAN+rVV10 single point of a molecule in the DFT code, with a search for lower electronic states (13 atoms): 30 s on 8 vCPUs (AMD EPYC).", "r²SCAN+rVV10 search for saddles and their ends in the DFT code, with the learned potential PET-MAD choosing the steps (133 atoms): 12,437 s on 16 vCPUs (AMD EPYC).", "search for the lowest product with the learned potential PET-MAD and D3(BJ) (133 atoms): 422 s on 16 vCPUs (AMD EPYC)."]}